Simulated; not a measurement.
{"reaction": "Co(acac)3 + CH3OH → Co(CH3O)(acac)2 + Hacac", "what": "Protolysis in the gas: the CH3O of CH3OH takes the place of acac on Co, and that leaves with its H.", "abbreviations": {"Hacac": "acetylacetone (enol), C5H8O2", "acac": "acetylacetonate, C5H7O2"}, "about": "One reaction of two uncharged molecules in the gas. The first is a precursor for atomic layer or chemical vapour deposition, a fragment of one or the product of its earlier exchanges, and the other a co-reactant, etchant, by-product or radical that it may meet. Such reactions run where doses overlap, and are only analogues of those on a surface. The reaction was listed by rule, so the same pair may react faster in another way, and its molecules may never have been made. Each is taken as a monomer, though some, such as BH3 and many of Al's, dimerise. Formulas show which atoms are joined, and no multiple bonds.", "method": {"program": "PySCF 2.15.1, in Gaussian basis sets with density fitting. Elements beyond Kr have scalar-relativistic core potentials, and lighter ones no relativity.", "search": "The learned potential OrbMol-v2 searched each molecule's shapes, conformers and spins. It sought the path from random guesses with the bonds half made, and by drawing the free molecules together, and followed each saddle down on both sides. Isomers of one complex are taken to interconvert freely.", "structures": "The lowest few forms of each molecule and the lowest path's saddles were relaxed in ωB97X-D3(BJ), in def2-TZVP with def2-SVP on C and H. So were that path's intermediates, and the reactants' complex and the deepest one where the potential binds them by over 34 kJ/mol, in one whole spin. That functional also gave the harmonic vibrations (by finite differences), the dipoles, the Mayer bond orders and the Hirshfeld charges, whose free atoms are spherical, spin-restricted Hartree–Fock ones.", "energies": "Single points on those structures in def2-TZVPD, with no counterpoise correction. ωB97M-V is the main method, and each molecule has the spin that is lowest in it. Open shells are unrestricted, and so is a singlet saddle, pair's complex or molecule with a partly filled d shell, where ωB97X-D3(BJ) finds that lower. Those states were tested for stability only in that functional, from which the others start. The d⁰ molecules of Cr, Ru and Os were tested too, unless a doubt says otherwise, but are taken as open shells only where all four functionals prefer that by 8 kJ/mol or more, since exact exchange favours it. Other singlet molecules are restricted and untested. r²SCAN has no exact exchange, and usually puts barriers too low. Spin–orbit coupling is left out, but for the levels of free O, OH and halogen atoms, which are from separate first-order PBE0 runs in our DFT code.", "thermal_terms": "Ideal gases at 1 bar, of rigid rotors with unscaled harmonic vibrations, each in one conformer. The entropy of modes under about 100 cm⁻¹ is damped by Grimme's formula. All the methods share these terms.", "rates": "Transition-state theory from the free reactants over each saddle, with Eckart's tunnelling. That is in series with their meeting, as hard spheres 5 Å across, and with the products' parting, by detailed balance with such a meeting (or for a single product, with its falling apart at kT/h). They're forward rates, in the limit of high pressure, with any complex in a steady state. An error of 10 kJ/mol changes one eightfold at 300 °C. The shared entropies' error can be tenfold too, and isn't in the spread."}, "known_errors": ["Against measurements on small molecules, ωB97M-V missed three of our five marks. Its reaction enthalpies are off by 7 kJ/mol on average (8%) in 27 cases with no transition metal, which passed, and by 20 (24%) in 14 with one, which missed. Its 16 rates of abstraction are off threefold on average, which passed. Its 12 other rates are off twentyfold, and their changes between like cases by 106%, which missed. The worst are its only two of transition metals: Ti(NMe2)4 with NH3 is ten million times too slow, for no known reason, and Fe(CO)4 with H2, which changes spin, 20,000 times too fast. Its 20 activation energies are off by 7 kJ/mol (42%), which missed. In that order CCSD(T), which lacks that Ti case, is off by 6%, 16%, elevenfold, eightfold and 21%. Four more cases have no calculated rate. Nearly all the rates are of silanes and germanes, and none is of Mo, W, Ru, Rh or Ir, nor of an exchange between centres, a silylation, an addition to an oxo or a transfer of O.", "In 47 random cases with a rate, most of them small, a separate search from other random starts gave one over ten times higher in 1 (2%), by 300,000 times, and over ten times lower in 2.", "DFT refines only the potential's lowest saddle for a stage, unless that fails. "], "molecules": {"Co(acac)3": {"spin": "singlet", "reacting_bonds": ["Co–O 1.88 Å, order 0.67; summed over that group's 2 donor atoms, 1.35"], "charges_e": ["Co +0.32"], "dipole_D": 0.02, "symmetry_number": 6}, "CH3OH": {"spin": "singlet", "reacting_bonds": ["H–O 0.96 Å, order 0.98"], "dipole_D": 1.78, "symmetry_number": 1}, "Co(CH3O)(acac)2": {"spin": "triplet", "other_spins_over_it_kJ_mol": {"quintet": {"ωB97M-V": 1.4, "PW6B95-D3(BJ)": 0.3, "PBE0-D3(BJ)": -7.4, "r²SCAN-D4": 14.2}, "singlet": {"ωB97M-V": 4.7, "PW6B95-D3(BJ)": 17.0, "PBE0-D3(BJ)": 26.0, "r²SCAN-D4": 9.6}}, "reacting_bonds": ["Co–O 1.75 Å, order 1.09"], "charges_e": ["Co +0.41"], "dipole_D": 3.09, "symmetry_number": 1}, "Hacac": {"spin": "singlet", "reacting_bonds": ["H–O 1.01 Å, order 0.86"], "dipole_D": 3.23, "symmetry_number": 1}}, "reaction_enthalpy_at_298_K_kJ_mol": {"ωB97M-V": 126.6, "PW6B95-D3(BJ)": 106.6, "PBE0-D3(BJ)": 93.3, "r²SCAN-D4": 118.4, "range": "33.3 kJ/mol, 30% of their mean size", "signs": "agree"}, "of_which_zero_point_kJ_mol": -3.9, "reaction_entropy_at_298_K_J_mol_K": 64.7, "ωB97M-V_reaction_free_energy_at_1_bar_kJ_mol": {"100 °C": 102.0, "200 °C": 94.8, "300 °C": 87.5, "400 °C": 80.1}, "paths": [{"whole_spin": "singlet", "tries": 76, "path": "The lowest found. A lower one may exist.", "stages": [{"no_barrier": "On the potential the free products can fall together into the reactants' complex with no barrier. ωB97X-D3(BJ) single points at 21 places on that approach, from +23 to -103 kJ/mol over those molecules in their lowest spins, show none over 4 kJ/mol, though one between two of them wouldn't show, and that functional and basis tend to bind more than ωB97M-V does."}], "lowest_complexes_found": [{"what": "the reactants' complex", "enthalpy_over_the_free_reactants_at_298_K_kJ_mol": {"ωB97M-V": -39.6, "PW6B95-D3(BJ)": -36.5, "PBE0-D3(BJ)": -38.1, "r²SCAN-D4": -38.8, "range": "3.1 kJ/mol, 8% of their mean size", "signs": "agree"}, "entropy_at_298_K_J_mol_K": -145.1, "parting": ["Co–O 1.88 Å, order 0.68; summed over that group's 2 donor atoms, 1.27", "H–O 0.97 Å, order 0.95"], "forming": ["Co–O 4.02 Å, order 0.00", "H–O 1.92 Å, order 0.04"], "charge_on_the_first_reactants_atoms_e": 0.08}]}, {"whole_spin": "triplet", "tries": 244, "path": "The lowest found. A lower one may exist.", "stages": [{"saddle_between": "the reactants' complex and the products' complex, by descents on the potential, whose saddle is like this one", "imaginary_mode_cm-1": "749i", "enthalpy_over_the_free_reactants_at_298_K_kJ_mol": {"ωB97M-V": 82.7, "PW6B95-D3(BJ)": 71.5, "PBE0-D3(BJ)": 53.7, "r²SCAN-D4": 72.4, "range": "29.0 kJ/mol, 41% of their mean size", "signs": "agree"}, "of_which_zero_point_kJ_mol": -9.5, "entropy_at_298_K_J_mol_K": -134.4, "parting": ["Co–O 2.14 Å, order 0.39", "H–O 1.20 Å, order 0.49"], "forming": ["Co–O 1.88 Å, order 0.68", "H–O 1.20 Å, order 0.54"], "charge_on_the_first_reactants_atoms_e": -0.04, "spin_on_them": 1.94, "structure_Å": "Co 0.00 0.00 0.00; C -1.07 -4.12 -3.54; H -1.61 -3.50 -4.27; H -1.79 -4.87 -3.16; H -0.24 -4.64 -4.03; C -0.63 -3.25 -2.38; O -1.59 -2.65 -1.80; C 0.74 -3.20 -2.08; H 1.41 -3.73 -2.76; C 1.34 -2.56 -0.97; C 2.85 -2.52 -0.89; H 3.16 -1.49 -1.15; H 3.34 -3.22 -1.58; H 3.17 -2.72 0.14; O 0.71 -2.02 -0.02; C -1.70 3.91 -0.65; H -1.90 4.47 -1.58; H -2.65 3.74 -0.12; H -1.06 4.50 0.01; C -1.05 2.57 -0.91; O -0.75 1.90 0.12; C -0.82 2.16 -2.24; H -1.14 2.84 -3.04; C -0.20 0.97 -2.63; C 0.01 0.67 -4.09; H -0.33 1.49 -4.74; H 1.07 0.46 -4.27; H -0.55 -0.25 -4.34; O 0.25 0.05 -1.86; C 0.16 -0.26 4.16; H -0.13 -1.32 4.23; H -0.74 0.34 4.36; H 0.93 -0.05 4.90; C 0.62 0.02 2.75; O -0.26 -0.18 1.86; C 1.94 0.45 2.52; H 2.59 0.58 3.38; C 2.44 0.74 1.25; C 3.87 1.20 1.09; H 4.38 1.34 2.05; H 3.88 2.15 0.52; H 4.42 0.46 0.49; O 1.79 0.63 0.15; C -2.62 -1.02 0.65; H -2.84 -0.11 1.23; H -3.55 -1.38 0.18; H -2.24 -1.79 1.34; O -1.69 -0.73 -0.37; H -1.51 -1.71 -1.06"}]}], "rates": {"whole_spin": "singlet", "no_saddle": "The methods enter only by the reaction's free energy, so their agreement says nothing of the rate's error.", "°C": [100, 200, 300, 400], "log10_rate_constant_cm3_per_molecule_and_s": {"ωB97M-V": [-23.9, -20.0, -17.5, -15.7], "PW6B95-D3(BJ)": [-21.1, -17.8, -15.7, -14.1], "PBE0-D3(BJ)": [-19.2, -16.3, -14.4, -13.1], "r²SCAN-D4": [-22.7, -19.1, -16.7, -15.0], "range": [4.7, 3.7, 3.1, 2.6]}, "ωB97M-V_log10_chance_per_collision": [-14.5, -10.7, -8.2, -6.4], "ωB97M-V_limited_at_300_°C_by": "the products' parting, so this is only a ceiling, and the need to line up can make the real rate far lower"}, "doubts": ["Some of these results are doubtful; see the notes after them."], "notes_on_the_results": {"doubts": ["Co(CH3O)(acac)2 is lower as a quintet in PBE0-D3(BJ) (7 kJ/mol), but every method's values are for the triplet.", "The rate is the singlet path's, which the products in their lowest spins can reach only by a change of spin. That crossing wasn't calculated, and can make it far slower, unless they can first form in that spin at little cost."]}, "run_times": ["search over shapes, conformers and spins, with the learned potential OrbMol-v2, 2 runs (34 to 43 atoms): 373 to 404 s each on 16 vCPUs (AMD EPYC).", "ωB97X-D3(BJ) relaxations and vibrations, and single points in four functionals, in PySCF, 2 runs (34 to 43 atoms): 31,441 to 32,077 s each on 32 vCPUs (Intel Xeon).", "search over shapes, conformers and spins, with the learned potential OrbMol-v2, 2 runs (6 to 15 atoms): 12 to 67 s each on 4 vCPUs (AMD EPYC).", "ωB97X-D3(BJ) relaxations and vibrations, and single points in four functionals, in PySCF (6 atoms): 31 s on 4 vCPUs (AMD EPYC).", "ωB97X-D3(BJ) relaxations and vibrations, and single points in four functionals, in PySCF (15 atoms): 399 s on 8 vCPUs (AMD EPYC).", "search for a reaction's path, with the learned potential OrbMol-v2, 2 runs (49 atoms): 3,403 to 4,796 s each on 16 vCPUs (AMD EPYC).", "ωB97X-D3(BJ) single points along a path, in PySCF (49 atoms): 13,184 s on 32 vCPUs (AMD EPYC).", "ωB97X-D3(BJ) relaxation of a complex, its vibrations, and single points in four functionals, in PySCF (49 atoms): 46,288 s on 32 vCPUs (AMD EPYC).", "a saddle search in PySCF, with no result as it passed its time limit: 60,004 s on 32 vCPUs (AMD EPYC).", "ωB97X-D3(BJ) saddle search and vibrations, and single points in four functionals, in PySCF (49 atoms): 46,209 s on 60 vCPUs (Intel Xeon).", "search for a reaction's path, with the learned potential OrbMol-v2 (49 atoms): 4,163 s on 32 vCPUs (AMD EPYC)."]}